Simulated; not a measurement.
{"series": "Thermal ALD on CoSi₂(110) from Co(iPr-amd)2", "what_changes": "the co-reactant", "about": "These values are gathered from the members' own records, and the series may have further members that aren't given here. A pair of members is compared in the methods that have both. The methods disagree on it if two put it in opposite orders, each by more than any stated margin, and it's otherwise too close to tell if one is within that margin. Signs are counted likewise. A percentage is null where the mean size is within the margin. Agreement between methods doesn't show that they're right.", "quantities": [{"quantity": "the lowest temperature at which the film grows, limited or not, in K", "methods_and_checks": ["Our own mean-field simulations of thermal ALD on one face of the film, every 25 °C from 50 to 650 °C, with rate constants from plane-wave DFT: rev-vdW-DF2's structures and vibrations, and each functional's single points. Doses are 10 Pa of the precursor for 2 s and 100 Pa of each co-reactant for 10 s. optB88-vdW is close kin to rev-vdW-DF2, and RPBE has no dispersion, which can give a molecule a false barrier to landing. The model has only the film's own surface and buries free carbon only where a quantity says so, so it can miss the decomposition that ends a real window. It assumes that by-products never return, so that an uphill cycle can run, that a dose of Si or B limits itself, and that just one layer of a compound film can react in a cycle, and mixes freely. It also assumes that H and a co-reactant's own species don't crowd the precursor's, though in DFT's layers they do. Many windows rest on that, so a note gives rev-vdW-DF2's value with shared crowding where it differs. Each cycle has its own list of steps, whose choice can change a carbon-bearing precursor's growth hundreds of times, and decide whether there is any. A full layer can jam, since a step's products need their whole size in it, which can give a false lack of growth. Growth can be very sensitive to those sizes: making one residue 7% smaller cut one cycle's a hundredfold, and giving fragments that differ only in H their own sizes, in place of one, moved some onsets by over 200 K, in several functionals alike. Growth counts as the film's where it's near its composition, the precursor doesn't go on depositing with its residues, and no one foreign solid stays favoured, with over one atom a nm² of its foreign elements on the face, through all the doses (in unlimited growth, the precursor's) of the last cycle, or of most of the last ones where they swing. One usually is after some dose, so a real film may be impure. Growth doesn't count as self-limited where a longer dose of the precursor, or of a co-reactant with Al or Zn, was found to raise the deposit steeply, to several layers. All four functionals put every checked deposition from a halide, a carbonyl or RuO4 too far uphill, by about half of its enthalpy's mean size, so a lack of growth, or etching, may be false even where they agree. This model missed our pass mark against published processes (70% of each outcome right, and temperatures within 50 K, better than guessing their median and 75% in order). So did an earlier version, whose cases guided its changes. It ran at its own doses, on flat faces, and is fitted to no case, but wasn't built blind to any. Growth counted, self-limited or not, at any temperature that the paper tried, unless one foreign solid stayed favoured. The figures are rev-vdW-DF2's. Its new cases are too few for a pass. Of 6 processes that grew the metal, it grew it in 3, but all of those are just old cases with one more dose. In 6 that grew an oxide or a nitride, it grew no metal, but nothing else either. For 7 precursors, its temperatures of decomposition were a mean 219 K from the published ones (42% of the absolute temperature; +162 K with its sign), or 120 K (23%; +40 K) if their carbon can become graphite, against 85 K for guessing their median. Many of the published ones are only upper bounds, and one is disputed. On the old cases, which are no test of the changes, it grew the metal in 19 of the 24 that did (RPBE in 4, and rev-vdW-DF2 in 2 if every adsorbate crowds every other), and wrongly in 3 of the 11 that didn't. It was off by 78 K (16%; +58 K) in 18 lowest reported temperatures of growth, against 47 K for guessing, and by 267 K (50%; +255 K) in 8 of decomposition, or 126 K (24%; +37 K) with graphite, against 86 K. Temperatures outside 50 to 650 °C count as those ends, and without graphite 9 of the 15 precursors didn't decompose below 650 °C. Most of the processes that grew the metal burn the ligands of Ru, Rh or Ir, and none confirms the model's growth from a chloride, or of a silicide or an aluminide. The model also missed our pass mark on published processes for Co, Cu, Ni, Pt, W and four nitrides, with no silicide or aluminide among them. They were listed beforehand, but the model was then changed after runs on closely related cycles, and a few weren't calculated. In rev-vdW-DF2 it grew the metal in 13 of 15 that did (7 if every adsorbate crowds every other, and 4 in RPBE), though two of those were only a Cu precursor's own decomposition. The count stayed at 13 until more of nitrogen's steps were added, which made it 14, but that came after these results had been seen, so the gain is no test. It grew the metal in just 2 of 12 more that had been set aside as poorer tests. It grew a conducting nitride in 2 of 10 that did, and only from 450 °C. Of 28 that gave an oxide, another nitride or nothing, it wrongly grew the conductor in 11 (4 with that crowding), and nothing in 14. With O₂ or O₃ as the only co-reactant, all 12 processes of Co, Cu, Ni and W really gave oxides, but it gave the metal in 7. It was off by a mean 122 K (23% of the absolute temperature; +89 K with its sign) in 11 lowest reported temperatures of growth, most of all on the nitrides, against 79 K for guessing their median. In 11 temperatures of decomposition, many only bounds and none on Cu or Ni, it was off by 264 K (51%; +264 K), or 135 K (26%; +84 K) with graphite, against 66 K. Those figures count as 650 °C the 2 that didn't grow below that, and the 7 that didn't decompose (1 with graphite)."], "members": [{"member": "Si2Cl6 and then H2", "note": "None up to 923 K in optB88-vdW and RPBE. With shared crowding, none. The cycles already deposit from 673 K in rev-vdW-DF2 (solid Si3N4), 698 K in r²SCAN+rVV10 (solid Si3N4) and 648 K in optB88-vdW (solid Si3N4), and only the favouring of that solid keeps this from counting. How much of it would form wasn't calculated. As the precursor lands, a ligand already lets go of much of its hold on the metal, so its binding includes that, and its first barriers aren't those of the whole molecule. Whether a search finds such a form is partly chance, and can make similar precursors' binding differ by over 2 eV. The precursor's carbon has no sink in the model's main runs, so any that stays shuts the face, and limits the growth by assumption. A lack of deposition by the precursor alone, or a window's upper end, is therefore no sign that it's stable. In the other limit, if its carbon can also become graphite with no barrier, which may be too easy, the precursor alone first goes on depositing at 375 °C in rev-vdW-DF2. Only bare C atoms and chains become graphite, so any other fragments can jam the face, and delay that by over 100 K. Each functional takes free Co(iPr-amd)2 at its own lowest spin, with 1 unpaired electron in rev-vdW-DF2, but 3 in r²SCAN+rVV10 and 3 in RPBE. On the face they all began from rev-vdW-DF2's spin, so one that favours another may bind it too weakly, by up to several tenths of an eV. At 350 °C in optB88-vdW the cycles don't settle, but swing, and their mean is given. Such swings need the model's uniform layer, and may not be real.", "rev-vdW-DF2": 698.0, "r²SCAN+rVV10": 773.0}, {"member": "Si2H6", "note": "None up to 923 K in rev-vdW-DF2, r²SCAN+rVV10, optB88-vdW and RPBE. As the precursor lands, a ligand already lets go of much of its hold on the metal, so its binding includes that, and its first barriers aren't those of the whole molecule. Whether a search finds such a form is partly chance, and can make similar precursors' binding differ by over 2 eV. The precursor's carbon has no sink in the model's main runs, so any that stays shuts the face, and limits the growth by assumption. A lack of deposition by the precursor alone, or a window's upper end, is therefore no sign that it's stable. In the other limit, if its carbon can also become graphite with no barrier, which may be too easy, the precursor alone first goes on depositing at 375 °C in rev-vdW-DF2. Only bare C atoms and chains become graphite, so any other fragments can jam the face, and delay that by over 100 K. Each functional takes free Co(iPr-amd)2 at its own lowest spin, with 1 unpaired electron in rev-vdW-DF2, but 3 in r²SCAN+rVV10 and 3 in RPBE. On the face they all began from rev-vdW-DF2's spin, so one that favours another may bind it too weakly, by up to several tenths of an eV."}, {"member": "Si3H8", "note": "None up to 923 K in rev-vdW-DF2, r²SCAN+rVV10, optB88-vdW and RPBE. As the precursor lands, a ligand already lets go of much of its hold on the metal, so its binding includes that, and its first barriers aren't those of the whole molecule. Whether a search finds such a form is partly chance, and can make similar precursors' binding differ by over 2 eV. The precursor's carbon has no sink in the model's main runs, so any that stays shuts the face, and limits the growth by assumption. A lack of deposition by the precursor alone, or a window's upper end, is therefore no sign that it's stable. In the other limit, if its carbon can also become graphite with no barrier, which may be too easy, the precursor alone first goes on depositing at 375 °C in rev-vdW-DF2. Only bare C atoms and chains become graphite, so any other fragments can jam the face, and delay that by over 100 K. Each functional takes free Co(iPr-amd)2 at its own lowest spin, with 1 unpaired electron in rev-vdW-DF2, but 3 in r²SCAN+rVV10 and 3 in RPBE. On the face they all began from rev-vdW-DF2's spin, so one that favours another may bind it too weakly, by up to several tenths of an eV."}, {"member": "SiCl4 and then H2", "note": "None up to 923 K in rev-vdW-DF2, optB88-vdW and RPBE. The cycles already deposit from 673 K in rev-vdW-DF2 (solid Si3N4) and 698 K in r²SCAN+rVV10 (solid Si3N4), and only the favouring of that solid keeps this from counting. How much of it would form wasn't calculated. As the precursor lands, a ligand already lets go of much of its hold on the metal, so its binding includes that, and its first barriers aren't those of the whole molecule. Whether a search finds such a form is partly chance, and can make similar precursors' binding differ by over 2 eV. The precursor's carbon has no sink in the model's main runs, so any that stays shuts the face, and limits the growth by assumption. A lack of deposition by the precursor alone, or a window's upper end, is therefore no sign that it's stable. In the other limit, if its carbon can also become graphite with no barrier, which may be too easy, the precursor alone first goes on depositing at 375 °C in rev-vdW-DF2. Only bare C atoms and chains become graphite, so any other fragments can jam the face, and delay that by over 100 K. Each functional takes free Co(iPr-amd)2 at its own lowest spin, with 1 unpaired electron in rev-vdW-DF2, but 3 in r²SCAN+rVV10 and 3 in RPBE. On the face they all began from rev-vdW-DF2's spin, so one that favours another may bind it too weakly, by up to several tenths of an eV. At 350 °C in optB88-vdW the cycles don't settle, but swing, and their mean is given. Such swings need the model's uniform layer, and may not be real.", "r²SCAN+rVV10": 773.0}, {"member": "SiH2Cl2", "note": "None up to 923 K in rev-vdW-DF2, r²SCAN+rVV10 and RPBE. With shared crowding, 723 K. The cycles already deposit from 798 K in rev-vdW-DF2 (solid C) and 773 K in optB88-vdW (solid C), and only the favouring of that solid keeps this from counting. How much of it would form wasn't calculated. As the precursor lands, a ligand already lets go of much of its hold on the metal, so its binding includes that, and its first barriers aren't those of the whole molecule. Whether a search finds such a form is partly chance, and can make similar precursors' binding differ by over 2 eV. The precursor's carbon has no sink in the model's main runs, so any that stays shuts the face, and limits the growth by assumption. A lack of deposition by the precursor alone, or a window's upper end, is therefore no sign that it's stable. In the other limit, if its carbon can also become graphite with no barrier, which may be too easy, the precursor alone first goes on depositing at 375 °C in rev-vdW-DF2. Only bare C atoms and chains become graphite, so any other fragments can jam the face, and delay that by over 100 K. Each functional takes free Co(iPr-amd)2 at its own lowest spin, with 1 unpaired electron in rev-vdW-DF2, but 3 in r²SCAN+rVV10 and 3 in RPBE. On the face they all began from rev-vdW-DF2's spin, so one that favours another may bind it too weakly, by up to several tenths of an eV.", "optB88-vdW": 923.0}, {"member": "SiH2I2", "note": "None up to 923 K in rev-vdW-DF2, r²SCAN+rVV10, optB88-vdW and RPBE. As the precursor lands, a ligand already lets go of much of its hold on the metal, so its binding includes that, and its first barriers aren't those of the whole molecule. Whether a search finds such a form is partly chance, and can make similar precursors' binding differ by over 2 eV. The precursor's carbon has no sink in the model's main runs, so any that stays shuts the face, and limits the growth by assumption. A lack of deposition by the precursor alone, or a window's upper end, is therefore no sign that it's stable. In the other limit, if its carbon can also become graphite with no barrier, which may be too easy, the precursor alone first goes on depositing at 375 °C in rev-vdW-DF2. Only bare C atoms and chains become graphite, so any other fragments can jam the face, and delay that by over 100 K. Each functional takes free Co(iPr-amd)2 at its own lowest spin, with 1 unpaired electron in rev-vdW-DF2, but 3 in r²SCAN+rVV10 and 3 in RPBE. On the face they all began from rev-vdW-DF2's spin, so one that favours another may bind it too weakly, by up to several tenths of an eV."}, {"member": "SiH3CH3", "note": "None up to 923 K in rev-vdW-DF2, r²SCAN+rVV10, optB88-vdW and RPBE. As the precursor lands, a ligand already lets go of much of its hold on the metal, so its binding includes that, and its first barriers aren't those of the whole molecule. Whether a search finds such a form is partly chance, and can make similar precursors' binding differ by over 2 eV. The precursor's carbon has no sink in the model's main runs, so any that stays shuts the face, and limits the growth by assumption. A lack of deposition by the precursor alone, or a window's upper end, is therefore no sign that it's stable. In the other limit, if its carbon can also become graphite with no barrier, which may be too easy, the precursor alone first goes on depositing at 375 °C in rev-vdW-DF2. Only bare C atoms and chains become graphite, so any other fragments can jam the face, and delay that by over 100 K. Each functional takes free Co(iPr-amd)2 at its own lowest spin, with 1 unpaired electron in rev-vdW-DF2, but 3 in r²SCAN+rVV10 and 3 in RPBE. On the face they all began from rev-vdW-DF2's spin, so one that favours another may bind it too weakly, by up to several tenths of an eV."}, {"member": "SiH3Cl", "note": "None up to 923 K in rev-vdW-DF2, r²SCAN+rVV10, optB88-vdW and RPBE. As the precursor lands, a ligand already lets go of much of its hold on the metal, so its binding includes that, and its first barriers aren't those of the whole molecule. Whether a search finds such a form is partly chance, and can make similar precursors' binding differ by over 2 eV. The precursor's carbon has no sink in the model's main runs, so any that stays shuts the face, and limits the growth by assumption. A lack of deposition by the precursor alone, or a window's upper end, is therefore no sign that it's stable. In the other limit, if its carbon can also become graphite with no barrier, which may be too easy, the precursor alone first goes on depositing at 375 °C in rev-vdW-DF2. Only bare C atoms and chains become graphite, so any other fragments can jam the face, and delay that by over 100 K. Each functional takes free Co(iPr-amd)2 at its own lowest spin, with 1 unpaired electron in rev-vdW-DF2, but 3 in r²SCAN+rVV10 and 3 in RPBE. On the face they all began from rev-vdW-DF2's spin, so one that favours another may bind it too weakly, by up to several tenths of an eV. Near or below the simulated amounts of SiCl*, DFT's layers rebuild the face or react, so their saturation is unsure, and a real face may go on reacting."}, {"member": "SiH3N(CH3)2", "note": "None up to 923 K in rev-vdW-DF2, r²SCAN+rVV10, optB88-vdW and RPBE. As the precursor lands, a ligand already lets go of much of its hold on the metal, so its binding includes that, and its first barriers aren't those of the whole molecule. Whether a search finds such a form is partly chance, and can make similar precursors' binding differ by over 2 eV. The precursor's carbon has no sink in the model's main runs, so any that stays shuts the face, and limits the growth by assumption. A lack of deposition by the precursor alone, or a window's upper end, is therefore no sign that it's stable. In the other limit, if its carbon can also become graphite with no barrier, which may be too easy, the precursor alone first goes on depositing at 375 °C in rev-vdW-DF2. Only bare C atoms and chains become graphite, so any other fragments can jam the face, and delay that by over 100 K. Each functional takes free Co(iPr-amd)2 at its own lowest spin, with 1 unpaired electron in rev-vdW-DF2, but 3 in r²SCAN+rVV10 and 3 in RPBE. On the face they all began from rev-vdW-DF2's spin, so one that favours another may bind it too weakly, by up to several tenths of an eV."}, {"member": "SiH4", "note": "None up to 923 K in rev-vdW-DF2, r²SCAN+rVV10, optB88-vdW and RPBE. As the precursor lands, a ligand already lets go of much of its hold on the metal, so its binding includes that, and its first barriers aren't those of the whole molecule. Whether a search finds such a form is partly chance, and can make similar precursors' binding differ by over 2 eV. The precursor's carbon has no sink in the model's main runs, so any that stays shuts the face, and limits the growth by assumption. A lack of deposition by the precursor alone, or a window's upper end, is therefore no sign that it's stable. In the other limit, if its carbon can also become graphite with no barrier, which may be too easy, the precursor alone first goes on depositing at 375 °C in rev-vdW-DF2. Only bare C atoms and chains become graphite, so any other fragments can jam the face, and delay that by over 100 K. Each functional takes free Co(iPr-amd)2 at its own lowest spin, with 1 unpaired electron in rev-vdW-DF2, but 3 in r²SCAN+rVV10 and 3 in RPBE. On the face they all began from rev-vdW-DF2's spin, so one that favours another may bind it too weakly, by up to several tenths of an eV."}, {"member": "SiH4 and then H2", "note": "None up to 923 K in RPBE. With shared crowding, none. The cycles already deposit from 648 K in rev-vdW-DF2 (solid Si3N4), 698 K in r²SCAN+rVV10 (solid Si3N4) and 598 K in optB88-vdW (solid Si3N4), and only the favouring of that solid keeps this from counting. How much of it would form wasn't calculated. At 400 °C rev-vdW-DF2 favours solid C after Co(iPr-amd)2, by 0.86 eV an atom; and Si3N4 after SiH4, by 1.01 eV an atom. The model keeps such atoms on top, for another dose to remove, so a real film may be less pure, or that solid. As the precursor lands, a ligand already lets go of much of its hold on the metal, so its binding includes that, and its first barriers aren't those of the whole molecule. Whether a search finds such a form is partly chance, and can make similar precursors' binding differ by over 2 eV. The precursor's carbon has no sink in the model's main runs, so any that stays shuts the face, and limits the growth by assumption. A lack of deposition by the precursor alone, or a window's upper end, is therefore no sign that it's stable. In the other limit, if its carbon can also become graphite with no barrier, which may be too easy, the precursor alone first goes on depositing at 375 °C in rev-vdW-DF2. Only bare C atoms and chains become graphite, so any other fragments can jam the face, and delay that by over 100 K. Each functional takes free Co(iPr-amd)2 at its own lowest spin, with 1 unpaired electron in rev-vdW-DF2, but 3 in r²SCAN+rVV10 and 3 in RPBE. On the face they all began from rev-vdW-DF2's spin, so one that favours another may bind it too weakly, by up to several tenths of an eV. At 475 °C in r²SCAN+rVV10 the cycles don't settle, but swing, and their mean is given. Such swings need the model's uniform layer, and may not be real.", "rev-vdW-DF2": 673.0, "r²SCAN+rVV10": 748.0, "optB88-vdW": 673.0}, {"member": "SiHCl3 and then H2", "note": "None up to 923 K in rev-vdW-DF2, r²SCAN+rVV10, optB88-vdW and RPBE. As the precursor lands, a ligand already lets go of much of its hold on the metal, so its binding includes that, and its first barriers aren't those of the whole molecule. Whether a search finds such a form is partly chance, and can make similar precursors' binding differ by over 2 eV. The precursor's carbon has no sink in the model's main runs, so any that stays shuts the face, and limits the growth by assumption. A lack of deposition by the precursor alone, or a window's upper end, is therefore no sign that it's stable. In the other limit, if its carbon can also become graphite with no barrier, which may be too easy, the precursor alone first goes on depositing at 375 °C in rev-vdW-DF2. Only bare C atoms and chains become graphite, so any other fragments can jam the face, and delay that by over 100 K. Each functional takes free Co(iPr-amd)2 at its own lowest spin, with 1 unpaired electron in rev-vdW-DF2, but 3 in r²SCAN+rVV10 and 3 in RPBE. On the face they all began from rev-vdW-DF2's spin, so one that favours another may bind it too weakly, by up to several tenths of an eV. Up to 400 °C the film is etched as CoCl2 in only some functionals (400 °C in r²SCAN+rVV10; 400 °C in RPBE), so that may be their error."}], "agreement": {"margin": 25.0, "all methods": {"on_each_member's_sign": {"agree": 2, "disagree": 0}, "on_each_pair's_order": {"agree": 0, "disagree": 0, "too_close_to_tell": 1}}, "rev-vdW-DF2 against r²SCAN+rVV10": {"on_each_member's_sign": {"agree": 2, "disagree": 0}, "on_each_pair's_order": {"agree": 0, "disagree": 0, "too_close_to_tell": 1}, "mean_difference": -75.0, "mean_absolute_difference_as_percent_of_the_mean_size": 9.9, "mean_absolute_difference_in_changes_between_members_as_percent_of_their_mean_size": null}}}, {"quantity": "the width of the film's window of self-limited growth up to 400 °C, in K (25 for each temperature in it)", "methods_and_checks": ["Our own mean-field simulations of thermal ALD on one face of the film, every 25 °C from 50 to 650 °C, with rate constants from plane-wave DFT: rev-vdW-DF2's structures and vibrations, and each functional's single points. Doses are 10 Pa of the precursor for 2 s and 100 Pa of each co-reactant for 10 s. optB88-vdW is close kin to rev-vdW-DF2, and RPBE has no dispersion, which can give a molecule a false barrier to landing. The model has only the film's own surface and buries free carbon only where a quantity says so, so it can miss the decomposition that ends a real window. It assumes that by-products never return, so that an uphill cycle can run, that a dose of Si or B limits itself, and that just one layer of a compound film can react in a cycle, and mixes freely. It also assumes that H and a co-reactant's own species don't crowd the precursor's, though in DFT's layers they do. Many windows rest on that, so a note gives rev-vdW-DF2's value with shared crowding where it differs. Each cycle has its own list of steps, whose choice can change a carbon-bearing precursor's growth hundreds of times, and decide whether there is any. A full layer can jam, since a step's products need their whole size in it, which can give a false lack of growth. Growth can be very sensitive to those sizes: making one residue 7% smaller cut one cycle's a hundredfold, and giving fragments that differ only in H their own sizes, in place of one, moved some onsets by over 200 K, in several functionals alike. Growth counts as the film's where it's near its composition, the precursor doesn't go on depositing with its residues, and no one foreign solid stays favoured, with over one atom a nm² of its foreign elements on the face, through all the doses (in unlimited growth, the precursor's) of the last cycle, or of most of the last ones where they swing. One usually is after some dose, so a real film may be impure. Growth doesn't count as self-limited where a longer dose of the precursor, or of a co-reactant with Al or Zn, was found to raise the deposit steeply, to several layers. All four functionals put every checked deposition from a halide, a carbonyl or RuO4 too far uphill, by about half of its enthalpy's mean size, so a lack of growth, or etching, may be false even where they agree. This model missed our pass mark against published processes (70% of each outcome right, and temperatures within 50 K, better than guessing their median and 75% in order). So did an earlier version, whose cases guided its changes. It ran at its own doses, on flat faces, and is fitted to no case, but wasn't built blind to any. Growth counted, self-limited or not, at any temperature that the paper tried, unless one foreign solid stayed favoured. The figures are rev-vdW-DF2's. Its new cases are too few for a pass. Of 6 processes that grew the metal, it grew it in 3, but all of those are just old cases with one more dose. In 6 that grew an oxide or a nitride, it grew no metal, but nothing else either. For 7 precursors, its temperatures of decomposition were a mean 219 K from the published ones (42% of the absolute temperature; +162 K with its sign), or 120 K (23%; +40 K) if their carbon can become graphite, against 85 K for guessing their median. Many of the published ones are only upper bounds, and one is disputed. On the old cases, which are no test of the changes, it grew the metal in 19 of the 24 that did (RPBE in 4, and rev-vdW-DF2 in 2 if every adsorbate crowds every other), and wrongly in 3 of the 11 that didn't. It was off by 78 K (16%; +58 K) in 18 lowest reported temperatures of growth, against 47 K for guessing, and by 267 K (50%; +255 K) in 8 of decomposition, or 126 K (24%; +37 K) with graphite, against 86 K. Temperatures outside 50 to 650 °C count as those ends, and without graphite 9 of the 15 precursors didn't decompose below 650 °C. Most of the processes that grew the metal burn the ligands of Ru, Rh or Ir, and none confirms the model's growth from a chloride, or of a silicide or an aluminide. The model also missed our pass mark on published processes for Co, Cu, Ni, Pt, W and four nitrides, with no silicide or aluminide among them. They were listed beforehand, but the model was then changed after runs on closely related cycles, and a few weren't calculated. In rev-vdW-DF2 it grew the metal in 13 of 15 that did (7 if every adsorbate crowds every other, and 4 in RPBE), though two of those were only a Cu precursor's own decomposition. The count stayed at 13 until more of nitrogen's steps were added, which made it 14, but that came after these results had been seen, so the gain is no test. It grew the metal in just 2 of 12 more that had been set aside as poorer tests. It grew a conducting nitride in 2 of 10 that did, and only from 450 °C. Of 28 that gave an oxide, another nitride or nothing, it wrongly grew the conductor in 11 (4 with that crowding), and nothing in 14. With O₂ or O₃ as the only co-reactant, all 12 processes of Co, Cu, Ni and W really gave oxides, but it gave the metal in 7. It was off by a mean 122 K (23% of the absolute temperature; +89 K with its sign) in 11 lowest reported temperatures of growth, most of all on the nitrides, against 79 K for guessing their median. In 11 temperatures of decomposition, many only bounds and none on Cu or Ni, it was off by 264 K (51%; +264 K), or 135 K (26%; +84 K) with graphite, against 66 K. Those figures count as 650 °C the 2 that didn't grow below that, and the 7 that didn't decompose (1 with graphite)."], "members": [{"member": "Si2Cl6 and then H2", "note": "As the precursor lands, a ligand already lets go of much of its hold on the metal, so its binding includes that, and its first barriers aren't those of the whole molecule. Whether a search finds such a form is partly chance, and can make similar precursors' binding differ by over 2 eV. The precursor's carbon has no sink in the model's main runs, so any that stays shuts the face, and limits the growth by assumption. A lack of deposition by the precursor alone, or a window's upper end, is therefore no sign that it's stable. In the other limit, if its carbon can also become graphite with no barrier, which may be too easy, the precursor alone first goes on depositing at 375 °C in rev-vdW-DF2. Only bare C atoms and chains become graphite, so any other fragments can jam the face, and delay that by over 100 K. Each functional takes free Co(iPr-amd)2 at its own lowest spin, with 1 unpaired electron in rev-vdW-DF2, but 3 in r²SCAN+rVV10 and 3 in RPBE. On the face they all began from rev-vdW-DF2's spin, so one that favours another may bind it too weakly, by up to several tenths of an eV. At 350 °C in optB88-vdW the cycles don't settle, but swing, and their mean is given. Such swings need the model's uniform layer, and may not be real.", "rev-vdW-DF2": 0.0, "r²SCAN+rVV10": 0.0, "optB88-vdW": 0.0, "RPBE": 0.0}, {"member": "Si2H6", "note": "As the precursor lands, a ligand already lets go of much of its hold on the metal, so its binding includes that, and its first barriers aren't those of the whole molecule. Whether a search finds such a form is partly chance, and can make similar precursors' binding differ by over 2 eV. The precursor's carbon has no sink in the model's main runs, so any that stays shuts the face, and limits the growth by assumption. A lack of deposition by the precursor alone, or a window's upper end, is therefore no sign that it's stable. In the other limit, if its carbon can also become graphite with no barrier, which may be too easy, the precursor alone first goes on depositing at 375 °C in rev-vdW-DF2. Only bare C atoms and chains become graphite, so any other fragments can jam the face, and delay that by over 100 K. Each functional takes free Co(iPr-amd)2 at its own lowest spin, with 1 unpaired electron in rev-vdW-DF2, but 3 in r²SCAN+rVV10 and 3 in RPBE. On the face they all began from rev-vdW-DF2's spin, so one that favours another may bind it too weakly, by up to several tenths of an eV.", "rev-vdW-DF2": 0.0, "r²SCAN+rVV10": 0.0, "optB88-vdW": 0.0, "RPBE": 0.0}, {"member": "Si3H8", "note": "As the precursor lands, a ligand already lets go of much of its hold on the metal, so its binding includes that, and its first barriers aren't those of the whole molecule. Whether a search finds such a form is partly chance, and can make similar precursors' binding differ by over 2 eV. The precursor's carbon has no sink in the model's main runs, so any that stays shuts the face, and limits the growth by assumption. A lack of deposition by the precursor alone, or a window's upper end, is therefore no sign that it's stable. In the other limit, if its carbon can also become graphite with no barrier, which may be too easy, the precursor alone first goes on depositing at 375 °C in rev-vdW-DF2. Only bare C atoms and chains become graphite, so any other fragments can jam the face, and delay that by over 100 K. Each functional takes free Co(iPr-amd)2 at its own lowest spin, with 1 unpaired electron in rev-vdW-DF2, but 3 in r²SCAN+rVV10 and 3 in RPBE. On the face they all began from rev-vdW-DF2's spin, so one that favours another may bind it too weakly, by up to several tenths of an eV.", "rev-vdW-DF2": 0.0, "r²SCAN+rVV10": 0.0, "optB88-vdW": 0.0, "RPBE": 0.0}, {"member": "SiCl4 and then H2", "note": "As the precursor lands, a ligand already lets go of much of its hold on the metal, so its binding includes that, and its first barriers aren't those of the whole molecule. Whether a search finds such a form is partly chance, and can make similar precursors' binding differ by over 2 eV. The precursor's carbon has no sink in the model's main runs, so any that stays shuts the face, and limits the growth by assumption. A lack of deposition by the precursor alone, or a window's upper end, is therefore no sign that it's stable. In the other limit, if its carbon can also become graphite with no barrier, which may be too easy, the precursor alone first goes on depositing at 375 °C in rev-vdW-DF2. Only bare C atoms and chains become graphite, so any other fragments can jam the face, and delay that by over 100 K. Each functional takes free Co(iPr-amd)2 at its own lowest spin, with 1 unpaired electron in rev-vdW-DF2, but 3 in r²SCAN+rVV10 and 3 in RPBE. On the face they all began from rev-vdW-DF2's spin, so one that favours another may bind it too weakly, by up to several tenths of an eV. At 350 °C in optB88-vdW the cycles don't settle, but swing, and their mean is given. Such swings need the model's uniform layer, and may not be real.", "rev-vdW-DF2": 0.0, "r²SCAN+rVV10": 0.0, "optB88-vdW": 0.0, "RPBE": 0.0}, {"member": "SiH2Cl2", "note": "As the precursor lands, a ligand already lets go of much of its hold on the metal, so its binding includes that, and its first barriers aren't those of the whole molecule. Whether a search finds such a form is partly chance, and can make similar precursors' binding differ by over 2 eV. The precursor's carbon has no sink in the model's main runs, so any that stays shuts the face, and limits the growth by assumption. A lack of deposition by the precursor alone, or a window's upper end, is therefore no sign that it's stable. In the other limit, if its carbon can also become graphite with no barrier, which may be too easy, the precursor alone first goes on depositing at 375 °C in rev-vdW-DF2. Only bare C atoms and chains become graphite, so any other fragments can jam the face, and delay that by over 100 K. Each functional takes free Co(iPr-amd)2 at its own lowest spin, with 1 unpaired electron in rev-vdW-DF2, but 3 in r²SCAN+rVV10 and 3 in RPBE. On the face they all began from rev-vdW-DF2's spin, so one that favours another may bind it too weakly, by up to several tenths of an eV.", "rev-vdW-DF2": 0.0, "r²SCAN+rVV10": 0.0, "optB88-vdW": 0.0, "RPBE": 0.0}, {"member": "SiH2I2", "note": "As the precursor lands, a ligand already lets go of much of its hold on the metal, so its binding includes that, and its first barriers aren't those of the whole molecule. Whether a search finds such a form is partly chance, and can make similar precursors' binding differ by over 2 eV. The precursor's carbon has no sink in the model's main runs, so any that stays shuts the face, and limits the growth by assumption. A lack of deposition by the precursor alone, or a window's upper end, is therefore no sign that it's stable. In the other limit, if its carbon can also become graphite with no barrier, which may be too easy, the precursor alone first goes on depositing at 375 °C in rev-vdW-DF2. Only bare C atoms and chains become graphite, so any other fragments can jam the face, and delay that by over 100 K. Each functional takes free Co(iPr-amd)2 at its own lowest spin, with 1 unpaired electron in rev-vdW-DF2, but 3 in r²SCAN+rVV10 and 3 in RPBE. On the face they all began from rev-vdW-DF2's spin, so one that favours another may bind it too weakly, by up to several tenths of an eV.", "rev-vdW-DF2": 0.0, "r²SCAN+rVV10": 0.0, "optB88-vdW": 0.0, "RPBE": 0.0}, {"member": "SiH3CH3", "note": "As the precursor lands, a ligand already lets go of much of its hold on the metal, so its binding includes that, and its first barriers aren't those of the whole molecule. Whether a search finds such a form is partly chance, and can make similar precursors' binding differ by over 2 eV. The precursor's carbon has no sink in the model's main runs, so any that stays shuts the face, and limits the growth by assumption. A lack of deposition by the precursor alone, or a window's upper end, is therefore no sign that it's stable. In the other limit, if its carbon can also become graphite with no barrier, which may be too easy, the precursor alone first goes on depositing at 375 °C in rev-vdW-DF2. Only bare C atoms and chains become graphite, so any other fragments can jam the face, and delay that by over 100 K. Each functional takes free Co(iPr-amd)2 at its own lowest spin, with 1 unpaired electron in rev-vdW-DF2, but 3 in r²SCAN+rVV10 and 3 in RPBE. On the face they all began from rev-vdW-DF2's spin, so one that favours another may bind it too weakly, by up to several tenths of an eV.", "rev-vdW-DF2": 0.0, "r²SCAN+rVV10": 0.0, "optB88-vdW": 0.0, "RPBE": 0.0}, {"member": "SiH3Cl", "note": "As the precursor lands, a ligand already lets go of much of its hold on the metal, so its binding includes that, and its first barriers aren't those of the whole molecule. Whether a search finds such a form is partly chance, and can make similar precursors' binding differ by over 2 eV. The precursor's carbon has no sink in the model's main runs, so any that stays shuts the face, and limits the growth by assumption. A lack of deposition by the precursor alone, or a window's upper end, is therefore no sign that it's stable. In the other limit, if its carbon can also become graphite with no barrier, which may be too easy, the precursor alone first goes on depositing at 375 °C in rev-vdW-DF2. Only bare C atoms and chains become graphite, so any other fragments can jam the face, and delay that by over 100 K. Each functional takes free Co(iPr-amd)2 at its own lowest spin, with 1 unpaired electron in rev-vdW-DF2, but 3 in r²SCAN+rVV10 and 3 in RPBE. On the face they all began from rev-vdW-DF2's spin, so one that favours another may bind it too weakly, by up to several tenths of an eV. Near or below the simulated amounts of SiCl*, DFT's layers rebuild the face or react, so their saturation is unsure, and a real face may go on reacting.", "rev-vdW-DF2": 0.0, "r²SCAN+rVV10": 0.0, "optB88-vdW": 0.0, "RPBE": 0.0}, {"member": "SiH3N(CH3)2", "note": "As the precursor lands, a ligand already lets go of much of its hold on the metal, so its binding includes that, and its first barriers aren't those of the whole molecule. Whether a search finds such a form is partly chance, and can make similar precursors' binding differ by over 2 eV. The precursor's carbon has no sink in the model's main runs, so any that stays shuts the face, and limits the growth by assumption. A lack of deposition by the precursor alone, or a window's upper end, is therefore no sign that it's stable. In the other limit, if its carbon can also become graphite with no barrier, which may be too easy, the precursor alone first goes on depositing at 375 °C in rev-vdW-DF2. Only bare C atoms and chains become graphite, so any other fragments can jam the face, and delay that by over 100 K. Each functional takes free Co(iPr-amd)2 at its own lowest spin, with 1 unpaired electron in rev-vdW-DF2, but 3 in r²SCAN+rVV10 and 3 in RPBE. On the face they all began from rev-vdW-DF2's spin, so one that favours another may bind it too weakly, by up to several tenths of an eV.", "rev-vdW-DF2": 0.0, "r²SCAN+rVV10": 0.0, "optB88-vdW": 0.0, "RPBE": 0.0}, {"member": "SiH4", "note": "As the precursor lands, a ligand already lets go of much of its hold on the metal, so its binding includes that, and its first barriers aren't those of the whole molecule. Whether a search finds such a form is partly chance, and can make similar precursors' binding differ by over 2 eV. The precursor's carbon has no sink in the model's main runs, so any that stays shuts the face, and limits the growth by assumption. A lack of deposition by the precursor alone, or a window's upper end, is therefore no sign that it's stable. In the other limit, if its carbon can also become graphite with no barrier, which may be too easy, the precursor alone first goes on depositing at 375 °C in rev-vdW-DF2. Only bare C atoms and chains become graphite, so any other fragments can jam the face, and delay that by over 100 K. Each functional takes free Co(iPr-amd)2 at its own lowest spin, with 1 unpaired electron in rev-vdW-DF2, but 3 in r²SCAN+rVV10 and 3 in RPBE. On the face they all began from rev-vdW-DF2's spin, so one that favours another may bind it too weakly, by up to several tenths of an eV.", "rev-vdW-DF2": 0.0, "r²SCAN+rVV10": 0.0, "optB88-vdW": 0.0, "RPBE": 0.0}, {"member": "SiH4 and then H2", "note": "With shared crowding, 0 K. The precursor's own deposition leaves 0 K of rev-vdW-DF2's window if its carbon can also become graphite with no barrier. At 400 °C rev-vdW-DF2 favours solid C after Co(iPr-amd)2, by 0.86 eV an atom; and Si3N4 after SiH4, by 1.01 eV an atom. The model keeps such atoms on top, for another dose to remove, so a real film may be less pure, or that solid. As the precursor lands, a ligand already lets go of much of its hold on the metal, so its binding includes that, and its first barriers aren't those of the whole molecule. Whether a search finds such a form is partly chance, and can make similar precursors' binding differ by over 2 eV. The precursor's carbon has no sink in the model's main runs, so any that stays shuts the face, and limits the growth by assumption. A lack of deposition by the precursor alone, or a window's upper end, is therefore no sign that it's stable. In the other limit, if its carbon can also become graphite with no barrier, which may be too easy, the precursor alone first goes on depositing at 375 °C in rev-vdW-DF2. Only bare C atoms and chains become graphite, so any other fragments can jam the face, and delay that by over 100 K. Each functional takes free Co(iPr-amd)2 at its own lowest spin, with 1 unpaired electron in rev-vdW-DF2, but 3 in r²SCAN+rVV10 and 3 in RPBE. On the face they all began from rev-vdW-DF2's spin, so one that favours another may bind it too weakly, by up to several tenths of an eV. At 475 °C in r²SCAN+rVV10 the cycles don't settle, but swing, and their mean is given. Such swings need the model's uniform layer, and may not be real.", "rev-vdW-DF2": 25.0, "r²SCAN+rVV10": 0.0, "optB88-vdW": 25.0, "RPBE": 0.0}, {"member": "SiHCl3 and then H2", "note": "As the precursor lands, a ligand already lets go of much of its hold on the metal, so its binding includes that, and its first barriers aren't those of the whole molecule. Whether a search finds such a form is partly chance, and can make similar precursors' binding differ by over 2 eV. The precursor's carbon has no sink in the model's main runs, so any that stays shuts the face, and limits the growth by assumption. A lack of deposition by the precursor alone, or a window's upper end, is therefore no sign that it's stable. In the other limit, if its carbon can also become graphite with no barrier, which may be too easy, the precursor alone first goes on depositing at 375 °C in rev-vdW-DF2. Only bare C atoms and chains become graphite, so any other fragments can jam the face, and delay that by over 100 K. Each functional takes free Co(iPr-amd)2 at its own lowest spin, with 1 unpaired electron in rev-vdW-DF2, but 3 in r²SCAN+rVV10 and 3 in RPBE. On the face they all began from rev-vdW-DF2's spin, so one that favours another may bind it too weakly, by up to several tenths of an eV. Up to 400 °C the film is etched as CoCl2 in only some functionals (400 °C in r²SCAN+rVV10; 400 °C in RPBE), so that may be their error.", "rev-vdW-DF2": 0.0, "r²SCAN+rVV10": 0.0, "optB88-vdW": 0.0, "RPBE": 0.0}], "agreement": {"margin": 25.0, "all methods but RPBE": {"on_each_member's_sign": {"agree": 0, "disagree": 0, "too_close_to_tell": 12}, "on_each_pair's_order": {"agree": 0, "disagree": 0, "too_close_to_tell": 66}}, "all methods": {"on_each_member's_sign": {"agree": 0, "disagree": 0, "too_close_to_tell": 12}, "on_each_pair's_order": {"agree": 0, "disagree": 0, "too_close_to_tell": 66}}, "r²SCAN+rVV10 against rev-vdW-DF2": {"on_each_member's_sign": {"agree": 0, "disagree": 0, "too_close_to_tell": 12}, "on_each_pair's_order": {"agree": 0, "disagree": 0, "too_close_to_tell": 66}, "mean_difference": -2.08, "mean_absolute_difference_as_percent_of_the_mean_size": null, "mean_absolute_difference_in_changes_between_members_as_percent_of_their_mean_size": null}, "optB88-vdW against rev-vdW-DF2": {"on_each_member's_sign": {"agree": 0, "disagree": 0, "too_close_to_tell": 12}, "on_each_pair's_order": {"agree": 0, "disagree": 0, "too_close_to_tell": 66}, "mean_difference": 0.0, "mean_absolute_difference_as_percent_of_the_mean_size": null, "mean_absolute_difference_in_changes_between_members_as_percent_of_their_mean_size": null}, "RPBE against rev-vdW-DF2": {"on_each_member's_sign": {"agree": 0, "disagree": 0, "too_close_to_tell": 12}, "on_each_pair's_order": {"agree": 0, "disagree": 0, "too_close_to_tell": 66}, "mean_difference": -2.08, "mean_absolute_difference_as_percent_of_the_mean_size": null, "mean_absolute_difference_in_changes_between_members_as_percent_of_their_mean_size": null}}}]}